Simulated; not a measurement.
{"formula": "LuFeH5", "space_group": "Cmcm", "property": "elastic stiffness", "method": {"name": "r²SCAN, from the stresses under strains of about 1% with the atoms relaxed, at 0 K", "program": "dft", "known_error": "In our tests of r²SCAN on semiconductors and insulators without moments, the bulk modulus was typically 6% from the measured one (167 crystals), and the shear modulus 4%, mostly too high (57)."}, "notes": ["The constants are the independent ones, in Voigt's notation, with x along a and y in the plane of a and b.", "The first three moduli are a polycrystal's, as Hill's means of Reuss's and Voigt's bounds, and they give the sound speeds and the Debye temperature. The hydrostatic bulk modulus is a single crystal's, in the limit of zero pressure. The minimum conductivity is Cahill's estimate of what vibrations alone would carry in the same solid fully disordered, at high temperature, and isn't the crystal's.", "An elastically stable crystal can still have unstable vibrations.", "The remaining notes are on the crystal's structure and ground state.", "The gap in r²SCAN is typically 20 to 30% too narrow, by our tests."], "values": {"bulk_modulus_GPa": 94.7, "shear_modulus_GPa": 58.1, "young_modulus_GPa": 145, "poisson_ratio": 0.25, "elastically_stable": true, "elastic_constants_GPa": {"C11": 219, "C12": 47.4, "C13": 48.3, "C22": 165, "C23": 31.2, "C33": 224, "C44": 40.7, "C55": 50.8, "C66": 50.1}, "density_g_per_cm3": 7.64, "hydrostatic_bulk_modulus_GPa": 93.6, "bulk_modulus_bounds_GPa": [93.6, 95.8], "shear_modulus_bounds_GPa": [55.7, 60.4], "universal_anisotropy_index": 0.44, "bulk_over_shear_modulus": 1.63, "young_moduli_along_x_y_z_GPa": [199, 153, 211], "linear_compressibilities_along_x_y_z_per_TPa": [2.86, 4.63, 3.2], "longitudinal_sound_speed_km_per_s": 4.75, "transverse_sound_speed_km_per_s": 2.76, "mean_sound_speed_km_per_s": 3.06, "debye_temperature_K": 469, "minimum_lattice_thermal_conductivity_W_per_m_K": 1.5}, "structure": {"cell": {"a": 4.489, "b": 7.885, "c": 5.792}, "sites": [["Lu", "4c", 0, 0.3318, 0.25], ["Fe", "4a", 0, 0, 0], ["H", "4c", 0, 0.8986, 0.25], ["H", "16h", 0.2471, 0.3755, 0.5659]], "relaxed_in": "r²SCAN", "starting_structure": "a guess, made by putting other elements into another crystal's structure, and relaxing or resizing it with learned potentials"}, "ground_state": {"method": "r²SCAN", "program": "dft", "energy_above_hull_meV_per_atom": 0, "magnetic_order": "none"}, "run_times": {"this_property": ["r²SCAN relaxation in a fixed cell for the elastic constants, 7 runs (14 atoms, 180 k-points): from 5 s to 13 s (both of those: 4 steps) on 16 vCPUs, summing to 65 s."]}}